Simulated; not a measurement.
{"formula": "SnIr2S5", "space_group": "P2/m", "property": "effective masses", "method": {"name": "r²SCAN+rVV10 without spin–orbit coupling or phonons, as the bare bands' conductivity masses, averaged over each edge's carriers at 300 K", "program": "The DFT code and BoltzTraP2 26.3.1", "known_error": "In our tests against HSE06 with spin–orbit coupling, r²SCAN's mean masses were 8% off for the electrons of 12 semiconductors and 13% off for the holes of nine, which were mostly too light."}, "notes": ["The layers lie in the ab plane.", "A carrier's mass is the harmonic mean over directions.", "The distance to the next band is the least at one k-point, among the states within 0.1 eV of the edge.", "Spin–orbit coupling on its heavy atoms can change the masses markedly.", "Values are capped at 50 mₑ. A heavier mass is only rough, and the interpolation's noise can make it far too light.", "Coordinates of k are in the reciprocal axes of the conventional cell.", "The remaining notes are on the crystal's structure and ground state.", "The gap in r²SCAN+rVV10 is typically 20 to 30% too narrow, by our tests."], "caution": "Some of these results are doubtful; see the notes after them.", "structure": {"cell": {"a": 7.27, "b": 3.59, "c": 12.171, "beta": 102.78}, "sites": [["Sn", "2m", 0.1696, 0, 0.3439], ["Ir", "2m", 0.2499, 0, 0.1441], ["Ir", "2n", 0.2559, 0.5, 0.8526], ["S", "2m", 0.1842, 0, 0.7189], ["S", "2m", 0.3424, 0, 0.9737], ["S", "2n", 0.0427, 0.5, 0.0992], ["S", "2n", 0.245, 0.5, 0.4757], ["S", "2n", 0.4618, 0.5, 0.2154]], "relaxed_in": "r²SCAN+rVV10", "starting_structure": "a guess, made by putting other elements into another crystal's structure, and relaxing or resizing it with learned potentials"}, "values": {"electron_mass_mₑ": 1.4, "electron_masses_by_direction_mₑ": {"along a": 0.71, "along b": 1.4, "normal to the ab plane": "over 50"}, "electron_mass_within_layers_mₑ": 0.94, "electron_density_of_states_mass_mₑ": 2.2, "effective_density_of_conduction_states_at_300_K_per_cm3": 8e+19, "conduction_bottom_at": "zone-boundary point k = (0.5, 0.5, −0.5)", "distance_to_the_next_conduction_band_eV": 0.38, "hole_mass_mₑ": 1.4, "hole_masses_by_direction_mₑ": {"at 14° from [10−1]": 0.84, "at 15° from [101]": 1.8, "along b": 2.9}, "hole_mass_within_layers_mₑ": 1.5, "hole_density_of_states_mass_mₑ": 2.6, "effective_density_of_valence_states_at_300_K_per_cm3": 1e+20, "valence_top_at": "zone-boundary point k = (0, 0, 0.5)", "distance_to_the_next_valence_band_eV": 0.02}, "ground_state": {"method": "r²SCAN+rVV10", "program": "dft", "energy_above_hull_meV_per_atom": 0, "magnetic_order": "none"}, "notes_on_the_results": {"notes": ["Electrons, whose edge lies at the zone-boundary point k = (0.5, 0.5, −0.5): 0.71 mₑ along a, 1.38 along b and 150 normal to the ab plane, with a harmonic mean of 1.41. Within the layers the mass runs from 0.71 mₑ along a to 1.38 along b, with a harmonic mean of 0.94. Their density-of-states mass, with all bands and valleys, is 2.16 mₑ. At the edge's own wavevector, the next band lies 0.48 eV higher. Among the states within 0.1 eV of the edge, that vertical distance falls to about 0.38 eV.", "HSE06 puts the conduction bottom at zone-boundary point k = (0.5, 0.5, 0), so the electrons' masses may differ from these."]}, "run_times": {"this_property": ["r²SCAN+rVV10 single point with band energies, 5 runs (16 atoms, 36 k-points): from 10 s (bands at 55 k-points) to 23 s (bands at 320 k-points) on 16 vCPUs (AMD EPYC), summing to 86 s.", "r²SCAN+rVV10 single point with band energies (16 atoms, 36 k-points, bands at 13 k-points): 14 s on 4 vCPUs (AMD EPYC).", "BoltzTraP2, band interpolation and Boltzmann transport (16 atoms, 5 bands, 581 irreducible k-points): 20 s on 4 vCPUs (Intel Xeon).", "Together these used 25 vCPU-minutes."]}}